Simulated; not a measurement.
{"formula": "NH4SbF6", "space_group": "C2/c", "property": "orbital make-up of the electronic states", "method": {"name": "r²SCAN+rVV10, with Löwdin's projections of the states", "program": "our DFT code", "known_error": "In our tests on 61 crystals, our DFT code and VASP agreed within 0.05 eV on a centre and 1 point on a share nine times in ten, but another choice of orbitals often changes a share by 10 to 60% of itself, and typically moves a centre by 0.1 eV, or by 0.3 for an early metal's d and 0.7 for a metal's p."}, "notes": ["Our DFT code projects the states on free atoms' orbitals, made orthogonal by Löwdin's method, and our own script averages over energy, so counts and shares are approximate.", "A shell's centre is the mean energy of the middle 80% of its filled states, over all its element's atoms, and its marks are the means around their 10% and 90% points. Its count includes its share of the bonds, so a formally empty shell has one too.", "What a shell has below the lowest energy that is counted, as in the 2s bands of N, O and F, is left out, so its count can be short.", "Energies are from the valence-band top, and states are counted down to −12 eV, or −17 for Sb 5s. A shell may have gaps between its marks, so its centre is a mean and needn't be a level. Weight in a distant band can pull a mark far out, and the centre too.", "The shares of the highest filled and the lowest empty state are means over any states that are degenerate with them. Those within 0.3 eV can differ, since a flatter band nearby can outweigh that state.", "The rest of the states lies in shells that aren't named, such as most elements' outer s, or in no orbital, as between the atoms.", "These states are calculated without spin–orbit coupling, which would split Sb 5p.", "The remaining notes are on the crystal's structure and ground state.", "In a crystal of molecules, the gap in r²SCAN+rVV10 was typically 35 to 45% narrower than by G₀W₀ in our tests."], "values": {"filled_shells": {"N 2p": {"electrons_per_atom": 4.2, "centre_eV": -4.67, "lower_mark_eV": -4.9, "upper_mark_eV": -3.0}, "H 1s": {"electrons_per_atom": 0.4, "centre_eV": -4.74, "lower_mark_eV": -4.9, "upper_mark_eV": -4.2}, "Sb 5s": {"electrons_per_atom": 0.6, "centre_eV": -6.47, "lower_mark_eV": -6.5, "upper_mark_eV": -6.4}, "Sb 5p": {"electrons_per_atom": 0.8, "centre_eV": -3.29, "lower_mark_eV": -3.6, "upper_mark_eV": -2.2}, "F 2p": {"electrons_per_atom": 5.6, "centre_eV": -1.21, "lower_mark_eV": -3.6, "upper_mark_eV": -0.2}}, "shares_within_0.3_eV_of_the_valence_band_top_percent": {"F 2p": 99, "N 2p": 1}, "shares_within_0.3_eV_of_the_conduction_band_bottom_percent": {"Sb 5s": 47, "F 2p": 30, "H 1s": 10, "Sb 5p": 1, "the rest": 12}, "shares_of_the_highest_filled_state_percent": {"F 2p": 100}, "shares_of_the_lowest_empty_state_percent": {"Sb 5s": 46, "F 2p": 28, "H 1s": 12, "the rest": 13}}, "structure": {"cell": {"a": 10.165, "b": 4.896, "c": 9.928, "beta": 99.48}, "sites": [["N", "4e", 0, 0.1132, 0.25], ["H", "8f", 0.0564, -0.0059, 0.1969], ["H", "8f", 0.0604, 0.2372, 0.3166], ["Sb", "4c", 0.25, 0.25, 0], ["F", "8f", 0.0928, 0.4056, 0.8994], ["F", "8f", 0.1474, 0.0577, 0.5358], ["F", "8f", 0.2157, 0.4156, 0.1625]], "relaxed_in": "r²SCAN+rVV10", "starting_structure": "a guess, made by putting other elements into another crystal's structure, and relaxing or resizing it with learned potentials"}, "ground_state": {"method": "r²SCAN+rVV10", "program": "our DFT code", "energy_above_hull_meV_per_atom": 0, "magnetic_order": "none"}, "run_times": {"this_property": ["Our DFT code, r²SCAN+rVV10 single point with density of states (24 atoms, 108 k-points, 1,014-point k-mesh for the density of states): 31 s on 16 vCPUs (Intel Xeon)."]}}